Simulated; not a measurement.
{"property": "energy of slip along a plane", "host": "Ir", "host_structure": "fcc", "slip": "slip by 1/6[1 1 -2] on (1 1 1)", "condition": "−2% of biaxial strain", "series": ["The slip by 1/6[1 1 -2] on (1 1 1) in fcc Ir, by biaxial strain"], "definition": "It's the generalised stacking-fault energy: the excess over the perfect crystal, for each unit of area, as the crystal above a plane slips on that below. Its highest value is the unstable fault energy, and isn't a dislocation's Peierls barrier. On the straight path the atoms and the cell relax only along the normal. No atom relaxes along the vector, and the plane keeps its smallest cell, so a lower route may exist. The strain lies in the fault's plane, and the crystal is free along the normal.", "method": "r²SCAN, with plane waves and PAW, in a leaning periodic cell of 10 atoms with no vacuum, and one slip plane in its 22 Å. The learned potential PET-MAD mapped 77 shifts, up to 0.6 Å to either side of the straight path, in the unstrained neutral crystal. It found no route over 4% lower, and r²SCAN's top fell by under 2% when it was shaken and freed sideways. The plane waves faded out smoothly about a cutoff of 570 eV, with Gaussian smearing of 0.2 eV, and energies are taken to zero width. It was relaxed on 17×17×2 (generalised) k-points, and its energy is on 32×32×4 (generalised). The DFT code's search for lower electronic states ran on each final structure, and included magnetic ones. PBEsol, RPBE and LDA repeated the highest points and the end as single points on r²SCAN's structures, at 330, 330 and 330 eV. The structures were scaled by 0.996 for PBEsol, 1.011 for RPBE and 0.991 for LDA, which brings the pure host to that functional's own volume. There is no spin–orbit coupling, and no vibration or temperature. Neighbours are listed out to 3.32 Å, or to 1.22 times the nearest one's distance if that is more.", "known_errors": "The energy of slip hasn't been checked against measurements. Cells half as long again moved six curves' tops by 0.3% on average. A search on a wider grid, with about four times the points, found no lower unbroken path for any of 20 curves drawn at random. The effect of strain or of carriers hasn't been checked against measurements.", "geometry_r2SCAN": {"vector_in_the_printed_cells_ang": [1.332, 0.769, 0.0], "its_length_ang": 1.538, "gap_between_the_atomic_planes_ang": 2.243}, "straight_path": {"highest_energy_mJ_per_m2": {"r2SCAN": 718, "PBEsol": 716, "RPBE": 631, "LDA": 733}, "agreement": "The methods agree on the sign. They span 102, or 15% of their mean size.", "its_share_of_the_vector": 0.6, "steepest_slope_r2SCAN_GPa": 13.04, "curve_r2SCAN": {"share_of_the_vector": [0.1, 0.2, 0.3, 0.4, 0.5, 0.6, 0.7, 0.8, 0.9, 1.0], "energy_mJ_per_m2": [79.9, 262, 455, 606, 694, 718, 680, 596, 499, 452], "restoring_stress_GPa": [9.42, 12.87, 11.36, 7.69, 3.56, -0.51, -4.18, -6.46, -5.51, 0.0], "expansion_along_the_normal_ang": [0.0, 0.02, 0.05, 0.07, 0.08, 0.08, 0.07, 0.05, 0.04, 0.03], "shortest_distance_across_the_plane_ang": ["Ir–Ir 2.69", "Ir–Ir 2.68", "Ir–Ir 2.69", "Ir–Ir 2.70", "Ir–Ir 2.70", "Ir–Ir 2.71", "Ir–Ir 2.71", "Ir–Ir 2.71", "Ir–Ir 2.72", "Ir–Ir 2.75"]}, "at_the_highest_point_r2SCAN": {"on_the_coarser_mesh_mJ_per_m2": 771, "nearest_inequivalent_atoms": [{"element": "Ir", "height_ang": -3.41, "neighbours_ang": "6 Ir at 2.665, 6 Ir at 2.715", "bader_charge_e": 0.02}, {"element": "Ir", "height_ang": -1.17, "neighbours_ang": "6 Ir at 2.665, 2 Ir at 2.705, 3 Ir at 2.713, 1 Ir at 3.187", "bader_charge_e": -0.02}], "cell_ang": [[2.665, 0.0, 0.0], [1.332, 2.308, 0.0], [-0.533, 1.231, 22.516]], "atoms_ang": ["Ir 1.332 0.769 1.081", "Ir 2.665 1.538 3.324", "Ir 1.332 2.308 5.568", "Ir 1.332 0.769 7.807", "Ir 2.665 1.538 10.042", "Ir 2.132 2.769 12.391", "Ir 2.132 1.231 14.627", "Ir 0.799 2.000 16.866", "Ir 2.132 2.769 19.109", "Ir 2.132 1.231 21.353"]}}, "energy_at_the_straight_path's_end_mJ_per_m2": {"r2SCAN": 452, "PBEsol": 403, "RPBE": 371, "LDA": 414}, "perfect_crystal_r2SCAN": {"space_group": "Fm-3m (225)", "unstrained_cell_to_which_the_indices_refer": {"a_ang": 3.845, "b_ang": 3.845, "c_ang": 3.845, "alpha": 90.0, "beta": 90.0, "gamma": 90.0}, "bulk_modulus_at_fixed_shape_and_sites_GPa": 377, "stress_xx_yy_zz_GPa_tension_positive": [-19.1, -19.1, 0.0], "atoms": [{"element": "Ir", "neighbours_ang": "6 Ir at 2.665, 6 Ir at 2.720", "bader_charge_e": 0.0}]}, "run_times": ["r²SCAN relaxation of the perfect crystal, in the DFT code (1 atoms): 14 s on 8 vCPUs (AMD EPYC).", "a search of paths of slip on the learned potential PET-MAD (6 atoms): 20 s on 16 vCPUs (Intel Xeon).", "r²SCAN single points of the perfect crystal, in the DFT code (10 atoms): 262 s on 8 vCPUs (AMD EPYC).", "r²SCAN relaxations and single points along a slip, in the DFT code (10 atoms): 2,373 s on 16 vCPUs (AMD EPYC).", "r²SCAN relaxations and single points along a slip, in the DFT code, in which at least one calculation stopped for want of memory (10 atoms): 317 s on 16 vCPUs (AMD EPYC).", "PBEsol search for the perfect crystal's volume, in the DFT code (1 atoms): 5 s on 8 vCPUs (AMD EPYC).", "PBEsol single points on r²SCAN's structures, in the DFT code (10 atoms): 96 s on 16 vCPUs (AMD EPYC).", "RPBE search for the perfect crystal's volume, in the DFT code (1 atoms): 4 s on 8 vCPUs (AMD EPYC).", "RPBE single points on r²SCAN's structures, in the DFT code (10 atoms): 123 s on 16 vCPUs (AMD EPYC).", "LDA search for the perfect crystal's volume, in the DFT code (1 atoms): 4 s on 8 vCPUs (AMD EPYC).", "LDA single points on r²SCAN's structures, in the DFT code (10 atoms): 89 s on 16 vCPUs (AMD EPYC)."]}